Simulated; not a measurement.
{"material": "I4₁md NbAs(103) on Fd-3m La₂Zr₂O₇(110)", "family": "metals on semiconductors and insulators", "design": {"substrate": "La2Zr2O7", "film": "NbAs", "fit": 1}, "method": "One abrupt interface between two stoichiometric slabs in vacuum, at 0 K, with the film strained to the substrate. Indices are on the axes of each space group's standard setting. Each crystal was relaxed beforehand in r²SCAN+rVV10 in VASP. The learned potential PET-MAD ranked its faces and endings, and with D3 chose the arrangement, and but for magnetic metals and some other magnets set the film's thinning and inner displacements and each slab's far face, which DFT holds as they are. r²SCAN+rVV10 in our DFT code (PAW, 480 eV, dipole correction) relaxed up to 6 Å on each side of the interface, and the same atoms of each slab alone, for up to three pairs of endings. The values are those of the pair with the highest work of separation less the cost of its two cuts, which is the potential's less what the bare slabs gain in DFT. Band edges are those of the unstrained bulk crystals in HSE06, plus any spin–orbit shift from r²SCAN in VASP, lined up by the atoms' potentials in each slab's middle, and followed to the interface along any field there.", "check_against_measurements": {"summary": "The barriers were compared with published measurements on 249 pairs, whatever face was measured and with a pair's two barriers related by its measured gap, and were 0.45 eV off for electrons and 0.53 for holes (root mean square), with the largest misses on wide gaps. Their differences between two substrates under one metal beat predicting none, though for electrons only narrowly without the gaps of over 5 eV, but those between two metals on one substrate didn't: they were 0.44 eV off against 0.38, though 70% of those measured at 0.2 eV or more had the right sign. The works were compared with those of 62 pairs, mostly from liquid drops on ceramics or glass and then raised by 28% (the median by which the solid metals' calculated surface energies exceed their liquids' measured surface tensions), and were 0.76 J/m² too high on average, most of all on nitrides, SiC and diamond, and their differences were worse than predicting none (1.04 against 0.54 J/m²). The dipole is unchecked. Where two metals' barriers were calculated to differ by 0.65 eV or more, the measured difference was typically a third of that, so a ranking of metals is the calculation's, and may not hold in real contacts. The 25 electron barriers that were calculated at 0.6 eV or less, with 1.5 eV or more for holes, were 0.5 eV too low on average. About a fifth of the library was added after this comparison: most of its magnets, ordered alloys and semimetals, every crystal of over 24 atoms, and those with Pr, Nd or a noble gas. Eleven electron barriers with those metals, seven of them Cr's, were then 0.77 eV off, or 0.43 without Cr on BN, which was 2.2 eV too low. Three more were stopped unfinished.", "properties": {"electron barrier": {"bar": "missed, with an error in a change of substrate of 0.63 eV, against a bar of 0.40 and 1.31 for predicting no change", "least_change_taken_as_resolved": "0.65 eV"}, "hole barrier": {"bar": "missed, with an error in a change of substrate of 0.80 eV, against a bar of 0.40 and 1.71 for predicting no change", "least_change_taken_as_resolved": "0.8 eV"}}, "failed": {"a barrier's change between two metals on one substrate": "an error of 0.44 eV, against a bar of 0.40 and 0.38 for predicting no change", "work of separation": "an error in a change of 1.04 J/m², against a bar of 0.45 and 0.54 for predicting no change"}}, "known_limit": "Against measurements of liquid metals on crystals with a gap, this method's works of separation did worse than predicting no change. They are those of ideal, clean faces, and can be many times the measured ones, above all on diamond, SiC and nitrides. Our DFT code often warns that a k-mesh, which is shifted off Γ, lacks the crystal's symmetry. For 107 bulk crystals with that warning, the HSE06 gaps were within 0.1 eV of VASP's. Its effect on the slabs is untested.", "warnings": ["Nothing tests how far the two crystals would react in time, or whether this interface could be grown. Other faces, endings or oxygen contents can give very different values."], "caution": "Some of these results are doubtful; see the notes after them.", "substrate": {"formula": "La2Zr2O7", "space_group": "Fd-3m", "lattice_lengths_A": [10.784, 10.784, 10.784], "face": "(110)", "cells_in_the_ending": 1, "outer_planes_before_relaxing": "O₂, LaZr at 0.3 Å, O₂ at 0.7 Å, La₂Zr₂O₆ at 2.2 Å (the cut goes through a plane of O₄, and leaves it partly filled, with O₂)", "on_the_relaxed_bare_face": "each element's outermost atom lies at a depth of 0.0 Å for O, 0.2 Å for La and 0.3 Å for Zr", "hse06_gap_eV": 5.55, "r2scan_rvv10_gap_without_spin_orbit_coupling_eV": 4.49, "spin_orbit_coupling_included": true, "bare_ionisation_energy_eV": 6.64, "bare_electron_affinity_eV": 1.1}, "film": {"formula": "NbAs", "space_group": "I4_1md", "lattice_lengths_A": [3.454, 3.454, 11.718], "face": "(103)", "cells_in_the_ending": 1, "outer_planes_before_relaxing": "As, NbAs at 0.7 Å, Nb at 1.3 Å, As at 2.6 Å", "on_the_relaxed_bare_face": "each element's outermost atom lies at a depth of 0.0 Å for As and 0.8 Å for Nb", "note": "The lattice lengths are the unstrained crystal's, and the bare levels the strained film's.", "bare_work_function_eV": 4.93}, "fit": "6 cells of NbAs(103) on 2 of La₂Zr₂O₇(110), with [010] along [001], in 164.5 Å² and 340 atoms; the film is strained by +4.1% and −2.5% in the plane and −0.9% along its normal", "values": {"electron_barrier_eV": 2.14, "hole_barrier_eV": 3.41, "work_of_separation_J_per_m2": 0.68, "shortest_distance_across_A": 1.85, "interface_dipole_eV": 1.69}, "standard_errors": {}, "definitions": {"electron_barrier_eV": "The substrate's conduction edge less the Fermi level.", "hole_barrier_eV": "The Fermi level less the substrate's valence edge.", "work_of_separation_J_per_m2": "The energy to part the interface into two relaxed slabs, with the film still strained.", "shortest_distance_across_A": "The shortest distance between an atom of the substrate and one of the film.", "interface_dipole_eV": "How far joining raises the film's levels against the substrate's, from where a common vacuum level puts them."}, "search": ["the learned potential PET-MAD, with D3's dispersion, relaxed 32 placings, and has a work of separation of 0.75 J/m² for this one", "La₂Zr₂O₇ ends, before relaxing and in one cell of its face, in O₂, LaZr at 0.3 Å, O₂ at 0.7 Å, La₂Zr₂O₆ at 2.2 Å (the cut goes through a plane of O₄, and leaves it partly filled, with O₂)", "NbAs ends, before relaxing and in one cell of its face, in As, NbAs at 0.7 Å, Nb at 1.3 Å, As at 2.6 Å"], "other_endings": [], "bonding": "shortest distance across 1.85 Å (Nb–O, the film's atom first); contacts within 1.17 times their covalent radii and 0.7 Å of both atoms' shortest: Nb–O 1.2 per nm² at 1.85–1.95 Å, As–Zr 1.2 per nm² at 2.71–2.77 Å, As–La 1.8 per nm² at 3.05–3.74 Å", "structure": {"cell_A": [[0.0, 10.784, 0.0], [-15.25, 0.0, 0.0], [0.0, 0.0, 46.08]], "symbols": "O O La Zr O O La La Zr Zr O O O O O O O O O O La La Zr Zr O O O O La La Zr Zr O O O O O O O O O O La La Zr Zr O O O O La La Zr Zr O O O O O O O O O O La La Zr Zr O O O O La La Zr Zr O O O O O O O O O O La La Zr Zr O O O O La La Zr Zr O O O O O O O O La Zr O O O O La Zr O O La La Zr Zr O O O O O O O O O O La La Zr Zr O O O O La La Zr Zr O O O O O O O O O O La La Zr Zr O O O O La La Zr Zr O O O O O O O O O O La La Zr Zr O O O O La La Zr Zr O O O O O O O O O O La La Zr Zr O O O O La La Zr Zr O O O O O O O O La Zr O O Nb Nb As As Nb Nb As As Nb Nb As As Nb Nb As As Nb Nb As As Nb Nb As As Nb Nb As As Nb Nb As As Nb Nb As As Nb Nb As As Nb Nb As As Nb Nb As As Nb Nb As As Nb Nb As As Nb Nb As As Nb Nb As As Nb Nb As As Nb Nb As As Nb Nb As As Nb Nb As As Nb Nb As As Nb Nb As As Nb Nb As As Nb Nb As As Nb Nb As As Nb Nb As As Nb Nb As As Nb Nb As As Nb Nb As As Nb Nb As As", "substrate_atoms": 220, "positions_from_the_learned_potential_A": [[-1.7, 8.13, 6.71], [-5.93, 8.14, 6.7], [-3.82, 9.62, 6.93], [-7.63, 9.26, 7.03], [-6.13, 0.01, 7.25], [-1.49, 0.01, 7.25], [-5.7, 6.74, 8.71], [-1.93, 6.74, 8.7], [-5.82, 1.2, 8.87], [-1.81, 1.2, 8.87], [-3.82, 8.34, 8.74], [-7.63, 5.55, 8.85], [-7.63, 2.13, 8.79], [-3.81, 0.68, 8.57], [-7.62, 8.57, 8.86], [-3.81, 5.23, 8.78], [-6.03, 10.75, 10.39], [-5.37, 2.71, 10.25], [-2.26, 2.71, 10.24], [-1.6, 10.75, 10.39], [-7.63, 4.05, 10.55], [-3.81, 9.31, 10.78], [-7.63, 9.36, 10.77], [-3.81, 4.12, 10.55], [-1.6, 8.11, 11.03], [-2.24, 5.39, 11.06], [-5.38, 5.39, 11.06], [-6.03, 8.11, 11.03], [-1.91, 1.35, 12.59], [-5.72, 1.35, 12.59], [-1.91, 6.74, 12.59], [-5.72, 6.74, 12.59], [-7.63, 2.7, 12.59], [-3.81, 0.0, 12.59], [-3.81, 7.63, 12.59], [-7.63, 5.85, 12.59], [-3.81, 3.16, 12.59], [-7.63, 10.32, 12.59], [-2.23, 5.39, 14.17], [-1.58, 8.09, 14.17], [-6.05, 8.09, 14.17], [-5.39, 5.39, 14.17], [-3.81, 9.44, 14.5], [-7.63, 4.04, 14.5], [-3.81, 4.04, 14.5], [-7.63, 9.44, 14.5], [-5.39, 2.7, 14.82], [-6.05, 0.0, 14.82], [-1.58, 0.0, 14.82], [-2.23, 2.7, 14.82], [-5.72, 6.74, 16.4], [-1.91, 6.74, 16.4], [-5.72, 1.35, 16.4], [-1.91, 1.35, 16.4], [-3.81, 8.09, 16.4], [-7.63, 5.39, 16.4], [-7.63, 2.23, 16.4], [-3.81, 0.46, 16.4], [-7.63, 8.55, 16.4], [-3.81, 4.93, 16.4], [-6.05, 0.0, 17.98], [-5.39, 2.7, 17.98], [-2.23, 2.7, 17.98], [-1.58, 0.0, 17.98], [-7.63, 4.04, 18.31], [-3.81, 9.44, 18.31], [-7.63, 9.44, 18.31], [-3.81, 4.04, 18.31], [-1.58, 8.09, 18.64], [-2.23, 5.39, 18.64], [-5.39, 5.39, 18.64], [-6.05, 8.09, 18.64], [-1.91, 1.35, 20.22], [-5.72, 1.35, 20.22], [-1.91, 6.74, 20.22], [-5.72, 6.74, 20.22], [-7.63, 2.7, 20.22], [-3.81, 0.0, 20.22], [-3.81, 7.63, 20.22], [-7.63, 5.85, 20.22], [-3.81, 3.16, 20.22], [-7.63, 10.32, 20.22], [-2.24, 5.4, 21.78], [-1.57, 8.12, 21.74], [-6.05, 8.1, 21.8], [-5.35, 5.4, 21.75], [-3.8, 9.27, 22.02], [-7.59, 4.07, 22.22], [-3.8, 4.09, 22.23], [-7.63, 9.38, 22.1], [-5.4, 2.72, 22.48], [-5.99, 10.75, 22.44], [-1.65, 10.75, 22.44], [-2.24, 2.7, 22.55], [-5.69, 6.71, 24.1], [-1.95, 6.62, 24.15], [-5.8, 1.28, 23.91], [-1.83, 1.2, 23.98], [-3.73, 8.26, 24.04], [-7.62, 5.52, 23.96], [-7.6, 2.21, 24.02], [-3.82, 0.97, 24.42], [-7.78, 8.52, 23.98], [-3.82, 5.14, 24.03], [-6.14, 10.76, 25.42], [-1.56, 10.55, 25.46], [-3.97, 9.61, 25.93], [-14.98, 9.54, 25.77], [-2.09, 7.42, 26.51], [-5.87, 8.18, 25.95], [-9.32, 8.13, 6.71], [-13.55, 8.14, 6.7], [-11.44, 9.62, 6.93], [-0.0, 9.26, 7.03], [-13.76, 0.01, 7.25], [-9.12, 0.01, 7.25], [-13.32, 6.74, 8.71], [-9.55, 6.74, 8.7], [-13.44, 1.2, 8.87], [-9.44, 1.2, 8.87], [-11.44, 8.34, 8.74], [-15.25, 5.55, 8.85], [-15.25, 2.13, 8.79], [-11.44, 0.68, 8.57], [-15.25, 8.57, 8.86], [-11.44, 5.23, 8.78], [-13.65, 10.75, 10.39], [-13.0, 2.71, 10.25], [-9.88, 2.71, 10.24], [-9.22, 10.75, 10.39], [-0.0, 4.05, 10.55], [-11.44, 9.31, 10.78], [-0.0, 9.36, 10.77], [-11.44, 4.12, 10.55], [-9.22, 8.11, 11.03], [-9.87, 5.39, 11.06], [-13.01, 5.39, 11.06], [-13.65, 8.11, 11.03], [-9.53, 1.35, 12.59], [-13.34, 1.35, 12.59], [-9.53, 6.74, 12.59], [-13.34, 6.74, 12.59], [-15.25, 2.7, 12.59], [-11.44, 0.0, 12.59], [-11.44, 7.63, 12.59], [-15.25, 5.85, 12.59], [-11.44, 3.16, 12.59], [-15.25, 10.32, 12.59], [-9.86, 5.39, 14.17], [-9.2, 8.09, 14.17], [-13.67, 8.09, 14.17], [-13.02, 5.39, 14.17], [-11.44, 9.44, 14.5], [-15.25, 4.04, 14.5], [-11.44, 4.04, 14.5], [-15.25, 9.44, 14.5], [-13.02, 2.7, 14.82], [-13.67, 0.0, 14.82], [-9.2, 0.0, 14.82], [-9.86, 2.7, 14.82], [-13.34, 6.74, 16.4], [-9.53, 6.74, 16.4], [-13.34, 1.35, 16.4], [-9.53, 1.35, 16.4], [-11.44, 8.09, 16.4], [-15.25, 5.39, 16.4], [-15.25, 2.23, 16.4], [-11.44, 0.46, 16.4], [-15.25, 8.55, 16.4], [-11.44, 4.93, 16.4], [-13.67, 0.0, 17.98], [-13.02, 2.7, 17.98], [-9.86, 2.7, 17.98], [-9.2, 0.0, 17.98], [-15.25, 4.04, 18.31], [-11.44, 9.44, 18.31], [-15.25, 9.44, 18.31], [-11.44, 4.04, 18.31], [-9.2, 8.09, 18.64], [-9.86, 5.39, 18.64], [-13.02, 5.39, 18.64], [-13.67, 8.09, 18.64], [-9.53, 1.35, 20.22], [-13.34, 1.35, 20.22], [-9.53, 6.74, 20.22], [-13.34, 6.74, 20.22], [-15.25, 2.7, 20.22], [-11.44, 0.0, 20.22], [-11.44, 7.63, 20.22], [-15.25, 5.85, 20.22], [-11.44, 3.16, 20.22], [-15.25, 10.32, 20.22], [-9.87, 5.45, 21.81], [-9.2, 8.12, 21.73], [-13.67, 8.11, 21.81], [-12.97, 5.41, 21.73], [-11.41, 9.29, 22.02], [-0.02, 4.09, 22.23], [-11.43, 4.13, 22.23], [-0.01, 9.37, 22.1], [-13.05, 2.78, 22.47], [-13.62, 10.77, 22.48], [-9.26, 0.0, 22.39], [-9.83, 2.77, 22.46], [-13.3, 6.79, 24.11], [-9.58, 6.67, 23.99], [-13.4, 1.36, 23.88], [-9.42, 1.29, 23.9], [-11.26, 8.36, 24.07], [-15.21, 5.54, 23.95], [-0.02, 2.14, 24.06], [-11.42, 1.08, 24.36], [-0.1, 8.57, 24.03], [-11.44, 5.19, 24.01], [-13.67, 0.18, 25.54], [-9.11, 10.73, 25.34], [-11.42, 9.85, 25.95], [-7.57, 9.35, 25.82], [-9.43, 8.46, 26.66], [-13.35, 8.31, 25.85], [-14.97, 1.47, 39.11], [-10.71, 3.26, 38.81], [-13.12, 3.26, 39.38], [-1.37, 3.26, 38.37], [-12.88, 1.47, 37.22], [-0.8, 1.47, 36.45], [-11.06, 3.27, 36.37], [-14.23, 3.26, 35.78], [-10.62, 1.47, 34.5], [-13.83, 1.47, 33.87], [-1.18, 1.47, 33.85], [-12.03, 3.27, 33.19], [-0.77, 3.3, 31.95], [-11.61, 1.45, 31.27], [-14.2, 1.53, 31.3], [-2.18, 1.5, 30.73], [-13.77, 3.3, 29.35], [-1.7, 3.27, 28.89], [-11.91, 1.51, 28.6], [-0.0, 1.47, 28.11], [-7.34, 3.26, 39.11], [-3.08, 5.06, 38.81], [-5.5, 5.06, 39.38], [-8.99, 5.06, 38.37], [-5.26, 3.27, 37.22], [-8.42, 3.27, 36.45], [-3.44, 5.06, 36.37], [-6.6, 5.06, 35.78], [-3.0, 3.27, 34.5], [-6.21, 3.27, 33.87], [-8.8, 3.27, 33.85], [-4.41, 5.06, 33.19], [-8.38, 5.08, 31.96], [-3.97, 3.3, 31.28], [-6.57, 3.28, 31.33], [-9.81, 3.27, 30.74], [-6.11, 5.01, 29.41], [-9.33, 5.01, 28.93], [-4.26, 3.26, 28.65], [-7.66, 3.24, 28.07], [-14.97, 8.66, 39.11], [-10.71, 10.45, 38.81], [-13.12, 10.45, 39.38], [-1.37, 10.45, 38.37], [-12.88, 8.66, 37.22], [-0.8, 8.66, 36.45], [-11.06, 10.45, 36.37], [-14.23, 10.45, 35.78], [-10.62, 8.66, 34.5], [-13.83, 8.66, 33.87], [-1.18, 8.66, 33.85], [-12.03, 10.46, 33.19], [-0.76, 10.45, 31.94], [-11.61, 8.66, 31.3], [-14.19, 8.64, 31.3], [-2.18, 8.61, 30.6], [-13.73, 10.54, 29.46], [-1.7, 10.53, 28.96], [-11.99, 8.62, 28.74], [-15.18, 8.75, 28.31], [-7.34, 10.45, 39.11], [-3.08, 1.47, 38.81], [-5.5, 1.47, 39.38], [-8.99, 1.47, 38.37], [-5.26, 10.46, 37.22], [-8.42, 10.46, 36.45], [-3.44, 1.47, 36.37], [-6.6, 1.47, 35.78], [-3.0, 10.46, 34.5], [-6.21, 10.46, 33.87], [-8.8, 10.46, 33.85], [-4.41, 1.47, 33.19], [-8.38, 1.45, 31.96], [-3.97, 10.45, 31.31], [-6.55, 10.46, 31.31], [-9.8, 10.41, 30.64], [-6.14, 1.55, 29.45], [-9.35, 1.52, 28.95], [-4.32, 10.55, 28.74], [-7.62, 10.52, 28.29], [-14.97, 5.06, 39.11], [-10.71, 6.86, 38.81], [-13.12, 6.86, 39.38], [-1.37, 6.86, 38.37], [-12.88, 5.06, 37.22], [-0.8, 5.06, 36.45], [-11.06, 6.86, 36.37], [-14.23, 6.86, 35.78], [-10.62, 5.07, 34.5], [-13.83, 5.06, 33.87], [-1.18, 5.07, 33.85], [-12.03, 6.86, 33.19], [-0.77, 6.86, 31.96], [-11.61, 5.08, 31.28], [-14.19, 5.06, 31.29], [-2.16, 5.11, 30.6], [-13.79, 6.78, 29.39], [-1.79, 6.95, 28.3], [-11.89, 5.07, 28.64], [-0.02, 5.06, 27.97], [-7.34, 6.86, 39.11], [-3.08, 8.66, 38.81], [-5.5, 8.66, 39.38], [-8.99, 8.66, 38.37], [-5.26, 6.86, 37.22], [-8.42, 6.86, 36.45], [-3.44, 8.66, 36.37], [-6.6, 8.66, 35.78], [-3.0, 6.86, 34.5], [-6.21, 6.86, 33.87], [-8.8, 6.86, 33.85], [-4.41, 8.66, 33.19], [-8.37, 8.66, 31.96], [-3.99, 6.85, 31.27], [-6.56, 6.84, 31.29], [-9.79, 6.88, 30.65], [-6.17, 8.65, 29.42], [-9.32, 8.56, 28.64], [-4.38, 6.84, 28.68], [-7.56, 6.71, 28.13]], "relaxed_positions_A": [[-1.7, 8.13, 6.71], [-5.93, 8.14, 6.7], [-3.82, 9.62, 6.93], [-7.63, 9.26, 7.03], [-6.13, 0.01, 7.25], [-1.49, 0.01, 7.25], [-5.7, 6.74, 8.71], [-1.93, 6.74, 8.7], [-5.82, 1.2, 8.87], [-1.81, 1.2, 8.87], [-3.82, 8.34, 8.74], [-7.63, 5.55, 8.85], [-7.63, 2.13, 8.79], [-3.81, 0.68, 8.57], [-7.62, 8.57, 8.86], [-3.81, 5.23, 8.78], [-6.03, 10.75, 10.39], [-5.37, 2.71, 10.25], [-2.26, 2.71, 10.24], [-1.6, 10.75, 10.39], [-7.63, 4.05, 10.55], [-3.81, 9.31, 10.78], [-7.63, 9.36, 10.77], [-3.81, 4.12, 10.55], [-1.6, 8.11, 11.03], [-2.24, 5.39, 11.06], [-5.38, 5.39, 11.06], [-6.03, 8.11, 11.03], [-1.91, 1.35, 12.59], [-5.72, 1.35, 12.59], [-1.91, 6.74, 12.59], [-5.72, 6.74, 12.59], [-7.63, 2.7, 12.59], [-3.81, 0.0, 12.59], [-3.81, 7.63, 12.59], [-7.63, 5.85, 12.59], [-3.81, 3.16, 12.59], [-7.63, 10.32, 12.59], [-2.23, 5.39, 14.17], [-1.58, 8.09, 14.17], [-6.05, 8.09, 14.17], [-5.39, 5.39, 14.17], [-3.81, 9.44, 14.5], [-7.63, 4.04, 14.5], [-3.81, 4.04, 14.5], [-7.63, 9.44, 14.5], [-5.39, 2.7, 14.82], [-6.05, 0.0, 14.82], [-1.58, 0.0, 14.82], [-2.23, 2.7, 14.82], [-5.72, 6.74, 16.4], [-1.91, 6.74, 16.4], [-5.72, 1.35, 16.4], [-1.91, 1.35, 16.4], [-3.81, 8.09, 16.4], [-7.63, 5.39, 16.4], [-7.63, 2.23, 16.4], [-3.81, 0.46, 16.4], [-7.63, 8.55, 16.4], [-3.81, 4.93, 16.4], [-6.05, 0.0, 17.98], [-5.39, 2.7, 17.98], [-2.23, 2.7, 17.98], [-1.58, 0.0, 17.98], [-7.63, 4.04, 18.31], [-3.81, 9.44, 18.31], [-7.63, 9.44, 18.31], [-3.81, 4.04, 18.31], [-1.58, 8.09, 18.64], [-2.23, 5.39, 18.64], [-5.39, 5.39, 18.64], [-6.05, 8.09, 18.64], [-1.91, 1.35, 20.22], [-5.72, 1.35, 20.22], [-1.91, 6.74, 20.22], [-5.72, 6.74, 20.22], [-7.63, 2.7, 20.22], [-3.81, 0.0, 20.22], [-3.81, 7.63, 20.22], [-7.63, 5.85, 20.22], [-3.81, 3.16, 20.22], [-7.63, 10.32, 20.22], [-2.23, 5.39, 21.79], [-1.57, 8.11, 21.74], [-6.05, 8.1, 21.81], [-5.36, 5.4, 21.75], [-3.8, 9.29, 22.04], [-7.59, 4.07, 22.21], [-3.8, 4.09, 22.23], [-7.64, 9.38, 22.1], [-5.4, 2.72, 22.46], [-6.01, 10.76, 22.45], [-1.63, 10.74, 22.46], [-2.24, 2.68, 22.55], [-5.7, 6.71, 24.11], [-1.96, 6.61, 24.13], [-5.81, 1.31, 23.91], [-1.83, 1.2, 23.99], [-3.74, 8.25, 24.06], [-7.62, 5.52, 23.95], [-7.62, 2.22, 24.01], [-3.83, 0.9, 24.36], [-7.77, 8.51, 24.0], [-3.83, 5.13, 24.02], [-6.16, 10.8, 25.45], [-1.56, 10.53, 25.47], [-4.0, 9.67, 25.9], [-15.0, 9.46, 25.76], [-2.0, 7.32, 26.58], [-5.87, 8.22, 25.97], [-9.32, 8.13, 6.71], [-13.55, 8.14, 6.7], [-11.44, 9.62, 6.93], [-0.0, 9.26, 7.03], [-13.76, 0.01, 7.25], [-9.12, 0.01, 7.25], [-13.32, 6.74, 8.71], [-9.55, 6.74, 8.7], [-13.44, 1.2, 8.87], [-9.44, 1.2, 8.87], [-11.44, 8.34, 8.74], [-15.25, 5.55, 8.85], [-15.25, 2.13, 8.79], [-11.44, 0.68, 8.57], [-15.25, 8.57, 8.86], [-11.44, 5.23, 8.78], [-13.65, 10.75, 10.39], [-13.0, 2.71, 10.25], [-9.88, 2.71, 10.24], [-9.22, 10.75, 10.39], [-0.0, 4.05, 10.55], [-11.44, 9.31, 10.78], [-0.0, 9.36, 10.77], [-11.44, 4.12, 10.55], [-9.22, 8.11, 11.03], [-9.87, 5.39, 11.06], [-13.01, 5.39, 11.06], [-13.65, 8.11, 11.03], [-9.53, 1.35, 12.59], [-13.34, 1.35, 12.59], [-9.53, 6.74, 12.59], [-13.34, 6.74, 12.59], [-15.25, 2.7, 12.59], [-11.44, 0.0, 12.59], [-11.44, 7.63, 12.59], [-15.25, 5.85, 12.59], [-11.44, 3.16, 12.59], [-15.25, 10.32, 12.59], [-9.86, 5.39, 14.17], [-9.2, 8.09, 14.17], [-13.67, 8.09, 14.17], [-13.02, 5.39, 14.17], [-11.44, 9.44, 14.5], [-15.25, 4.04, 14.5], [-11.44, 4.04, 14.5], [-15.25, 9.44, 14.5], [-13.02, 2.7, 14.82], [-13.67, 0.0, 14.82], [-9.2, 0.0, 14.82], [-9.86, 2.7, 14.82], [-13.34, 6.74, 16.4], [-9.53, 6.74, 16.4], [-13.34, 1.35, 16.4], [-9.53, 1.35, 16.4], [-11.44, 8.09, 16.4], [-15.25, 5.39, 16.4], [-15.25, 2.23, 16.4], [-11.44, 0.46, 16.4], [-15.25, 8.55, 16.4], [-11.44, 4.93, 16.4], [-13.67, 0.0, 17.98], [-13.02, 2.7, 17.98], [-9.86, 2.7, 17.98], [-9.2, 0.0, 17.98], [-15.25, 4.04, 18.31], [-11.44, 9.44, 18.31], [-15.25, 9.44, 18.31], [-11.44, 4.04, 18.31], [-9.2, 8.09, 18.64], [-9.86, 5.39, 18.64], [-13.02, 5.39, 18.64], [-13.67, 8.09, 18.64], [-9.53, 1.35, 20.22], [-13.34, 1.35, 20.22], [-9.53, 6.74, 20.22], [-13.34, 6.74, 20.22], [-15.25, 2.7, 20.22], [-11.44, 0.0, 20.22], [-11.44, 7.63, 20.22], [-15.25, 5.85, 20.22], [-11.44, 3.16, 20.22], [-15.25, 10.32, 20.22], [-9.86, 5.44, 21.8], [-9.2, 8.11, 21.74], [-13.66, 8.11, 21.81], [-12.98, 5.41, 21.74], [-11.42, 9.3, 22.04], [-0.02, 4.08, 22.22], [-11.43, 4.11, 22.22], [-0.01, 9.36, 22.09], [-13.06, 2.75, 22.46], [-13.62, 10.77, 22.47], [-9.27, -0.0, 22.4], [-9.83, 2.75, 22.43], [-13.3, 6.74, 24.1], [-9.57, 6.65, 23.97], [-13.41, 1.35, 23.89], [-9.44, 1.3, 23.9], [-11.28, 8.32, 24.07], [-15.22, 5.53, 23.95], [-0.02, 2.14, 24.08], [-11.43, 1.03, 24.34], [-0.1, 8.53, 24.02], [-11.44, 5.15, 24.0], [-13.69, 0.1, 25.51], [-9.12, 10.71, 25.31], [-11.44, 9.79, 25.93], [-7.57, 9.38, 25.82], [-9.41, 8.51, 26.74], [-13.38, 8.24, 25.89], [-14.93, 1.49, 39.18], [-10.67, 3.28, 38.88], [-13.09, 3.28, 39.45], [-1.34, 3.28, 38.44], [-12.85, 1.49, 37.29], [-0.76, 1.49, 36.52], [-11.03, 3.28, 36.44], [-14.19, 3.28, 35.85], [-10.59, 1.49, 34.57], [-13.8, 1.49, 33.94], [-1.14, 1.49, 33.92], [-12.0, 3.28, 33.27], [-0.74, 3.33, 32.01], [-11.58, 1.47, 31.35], [-14.17, 1.54, 31.37], [-2.15, 1.52, 30.79], [-13.75, 3.3, 29.44], [-1.67, 3.3, 28.95], [-11.89, 1.52, 28.68], [-0.0, 1.53, 28.13], [-7.31, 3.28, 39.18], [-3.05, 5.08, 38.88], [-5.46, 5.08, 39.45], [-8.96, 5.08, 38.44], [-5.22, 3.28, 37.29], [-8.39, 3.28, 36.52], [-3.41, 5.08, 36.44], [-6.57, 5.08, 35.85], [-2.96, 3.29, 34.57], [-6.17, 3.29, 33.94], [-8.77, 3.29, 33.92], [-4.38, 5.08, 33.27], [-8.36, 5.09, 32.02], [-3.95, 3.31, 31.36], [-6.54, 3.29, 31.37], [-9.78, 3.28, 30.81], [-6.09, 5.0, 29.48], [-9.29, 5.02, 28.98], [-4.25, 3.23, 28.71], [-7.63, 3.25, 28.09], [-14.93, 8.68, 39.18], [-10.67, 10.47, 38.88], [-13.09, 10.47, 39.45], [-1.34, 10.47, 38.44], [-12.85, 8.68, 37.29], [-0.76, 8.68, 36.52], [-11.03, 10.47, 36.44], [-14.19, 10.47, 35.85], [-10.59, 8.68, 34.57], [-13.8, 8.68, 33.94], [-1.14, 8.68, 33.92], [-12.0, 10.47, 33.27], [-0.73, 10.46, 32.0], [-11.58, 8.67, 31.38], [-14.16, 8.66, 31.35], [-2.16, 8.64, 30.67], [-13.71, 10.59, 29.52], [-1.66, 10.55, 28.99], [-11.98, 8.68, 28.82], [-15.2, 8.77, 28.38], [-7.31, 10.47, 39.18], [-3.05, 1.49, 38.88], [-5.46, 1.49, 39.45], [-8.96, 1.49, 38.44], [-5.22, 10.47, 37.29], [-8.39, 10.47, 36.52], [-3.41, 1.49, 36.44], [-6.57, 1.49, 35.85], [-2.96, 10.48, 34.57], [-6.17, 10.47, 33.94], [-8.77, 10.48, 33.92], [-4.38, 1.49, 33.27], [-8.35, 1.46, 32.02], [-3.94, 10.47, 31.38], [-6.53, 10.45, 31.37], [-9.78, 10.44, 30.71], [-6.11, 1.55, 29.51], [-9.31, 1.54, 28.99], [-4.29, 10.53, 28.81], [-7.61, 10.53, 28.34], [-14.93, 5.08, 39.18], [-10.67, 6.88, 38.88], [-13.09, 6.88, 39.45], [-1.34, 6.88, 38.44], [-12.85, 5.08, 37.29], [-0.76, 5.08, 36.52], [-11.03, 6.88, 36.44], [-14.19, 6.88, 35.85], [-10.59, 5.08, 34.57], [-13.8, 5.08, 33.94], [-1.14, 5.08, 33.92], [-12.0, 6.88, 33.27], [-0.74, 6.89, 32.02], [-11.58, 5.09, 31.36], [-14.17, 5.09, 31.34], [-2.16, 5.14, 30.66], [-13.78, 6.79, 29.41], [-1.78, 6.96, 28.38], [-11.88, 5.05, 28.72], [0.01, 5.05, 28.02], [-7.31, 6.88, 39.18], [-3.05, 8.67, 38.88], [-5.46, 8.67, 39.45], [-8.96, 8.67, 38.44], [-5.22, 6.88, 37.29], [-8.39, 6.88, 36.52], [-3.41, 8.68, 36.44], [-6.57, 8.67, 35.85], [-2.96, 6.88, 34.57], [-6.17, 6.88, 33.94], [-8.77, 6.88, 33.92], [-4.38, 8.68, 33.27], [-8.35, 8.66, 32.02], [-3.96, 6.88, 31.38], [-6.54, 6.86, 31.34], [-9.77, 6.89, 30.72], [-6.16, 8.65, 29.46], [-9.32, 8.59, 28.69], [-4.36, 6.85, 28.78], [-7.56, 6.7, 28.15]], "largest_force_eV_per_A": 0.042}, "notes_on_the_results": {"warnings": ["La₂Zr₂O₇'s bare levels, and so the dipole, are those of its partly filled plane, and may be far from a real surface's. So may the line-up, where the crystals hardly bond.", "The crystals have begun to react or mix, and the values include that. These atoms have lost at least half of their shortest bonds to their own crystal, and are bonded to the other: 1 O of La₂Zr₂O₇ (from Zr to Nb)."]}, "run_times": ["structure search with the learned potential PET-MAD and D3 (340 atoms): 1,932 s on 16 vCPUs (AMD EPYC).", "r²SCAN+rVV10 potentials and edges of a bulk crystal in our DFT code (22 atoms): 9 s on 16 vCPUs (AMD EPYC).", "HSE06 band edges of a bulk crystal in our DFT code (22 atoms): 13 s on 60 vCPUs (AMD EPYC).", "r²SCAN+rVV10 relaxation of a slab in our DFT code (340 atoms): 2,012 s on 60 vCPUs (Intel Xeon).", "r²SCAN+rVV10 single point of a slab in our DFT code (340 atoms): 970 s on 60 vCPUs (Intel Xeon).", "r²SCAN+rVV10 relaxation of a slab in our DFT code, 2 runs (120 to 220 atoms): 300 to 515 s each on 16 vCPUs (AMD EPYC, Intel Xeon).", "r²SCAN+rVV10 single point of a slab in our DFT code, 2 runs (120 to 220 atoms): 77 to 670 s each on 16 vCPUs (Intel Xeon).", "r²SCAN+rVV10 relaxation of a slab in our DFT code, with no result as it stopped with an error, 2 runs: 494 to 1,352 s each on 16 vCPUs (Intel Xeon)."]}